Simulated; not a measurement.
{"material": "P-4m2 HgCdTe₂(100) [zincblende (110)] on P4/nmm SrTiN₂(001)", "family": "junctions of semiconductors and insulators", "design": {"substrate": "SrTiN2", "film": "HgCdTe2", "fit": 1}, "method": "One abrupt interface between two stoichiometric slabs in vacuum, at 0 K, with the film strained to the substrate. Indices are on the axes of each space group's standard setting. Each crystal was relaxed beforehand in r²SCAN+rVV10 in VASP. The learned potential PET-MAD ranked its faces and endings, and with D3 chose the arrangement, and but for magnetic metals and some other magnets set the film's thinning and inner displacements and each slab's far face, which DFT holds as they are. r²SCAN+rVV10 in our DFT code (PAW, 480 eV, dipole correction) relaxed up to 6 Å on each side of the interface, and the same atoms of each slab alone, for up to three pairs of endings. The values are those of the pair with the highest work of separation less the cost of its two cuts, which is the potential's less what the bare slabs gain in DFT. Band edges are those of the unstrained bulk crystals in HSE06, plus any spin–orbit shift from r²SCAN in VASP, lined up by the atoms' potentials in each slab's middle, and followed to the interface along any field there.", "check_against_measurements": {"summary": "The valence offsets were compared with published measurements on 103 pairs, whatever face was measured, and the conduction offsets on 40, many of them derived from measured gaps. They were 0.91 and 0.93 eV off (root mean square). Half of the valence offsets were within 0.38 eV, but 19 missed by over 1 eV, and the worst by 3.9 eV. Sorted afterwards, those with a face that is said to be made neutral by a partly filled plane, or with a warning of a field, did no better than predicting no change, and those with a gap of over 6 eV were about 1.2 eV off. The work and the dipole are unchecked. About a fifth of the library was added after this comparison: most of its magnets, ordered alloys and semimetals, every crystal of over 24 atoms, and those with Pr, Nd or a noble gas.", "properties": {"valence offset": {"bar": "missed, with a mean error in a change of 0.92 eV, against a bar of 0.35 and 1.76 for predicting no change", "least_change_taken_as_resolved": "0.95 eV"}, "conduction offset": {"bar": "missed, with a mean error in a change of 0.70 eV, against a bar of 0.35 and 1.42 for predicting no change", "least_change_taken_as_resolved": "0.95 eV"}}}, "warnings": ["Spin–orbit coupling may close or invert HgCdTe₂'s gap, which these edges don't allow for, so they may be out by a few tenths of an eV.", "Under this face, HgCdTe₂'s ordered cell has planes with unlike shares of Hg and Cd, where a random alloy's are alike. So its bare levels and the values belong to this ordering and ending, and needn't be the alloy's.", "HgCdTe₂ is a small ordered cell, which stands for a crystal whose mixed atoms are usually disordered. Its gap and band edges may differ from a random one's by a few tenths of an eV.", "Nothing tests how far the two crystals would react in time, or whether this interface could be grown. Other faces, endings or oxygen contents can give very different values."], "caution": "Some of these results are doubtful; see the notes after them.", "substrate": {"formula": "SrTiN2", "space_group": "P4/nmm", "lattice_lengths_A": [3.877, 3.877, 7.692], "face": "(001)", "cells_in_the_ending": 1, "outer_planes_before_relaxing": "SrN, Ti at 1.9 Å, N₂ at 2.6 Å", "on_the_relaxed_bare_face": "each element's outermost atom lies at a depth of 0.0 Å for Sr, 0.1 Å for N and 1.9 Å for Ti", "hse06_gap_eV": 1.92, "r2scan_rvv10_gap_without_spin_orbit_coupling_eV": 1.15, "spin_orbit_coupling_included": true, "bare_ionisation_energy_eV": 3.2, "bare_electron_affinity_eV": 1.28}, "film": {"formula": "HgCdTe2", "space_group": "P-4m2", "lattice_lengths_A": [4.609, 4.609, 6.555], "face": "(100)", "cells_in_the_ending": 1, "outer_planes_before_relaxing": "CdTe, HgTe at 2.3 Å", "on_the_relaxed_bare_face": "each element's outermost atom lies at a depth of 0.0 Å for Te, 0.8 Å for Cd and 2.4 Å for Hg", "note": "The lattice lengths are the unstrained crystal's, and the bare levels the strained film's.", "hse06_gap_eV": 0.43, "r2scan_rvv10_gap_without_spin_orbit_coupling_eV": 0.29, "spin_orbit_coupling_included": true, "bare_ionisation_energy_eV": 5.1, "bare_electron_affinity_eV": 4.67}, "fit": "3 cells of HgCdTe₂(100) on 6 of SrTiN₂(001), with [011] along [100], in 90.2 Å² and 204 atoms; the film is strained by +2.8% and −3.2% in the plane and +0.5% along its normal", "values": {"valence_offset_eV": -0.47, "conduction_offset_eV": -1.95, "work_of_separation_J_per_m2": 0.43, "shortest_distance_across_A": 2.21, "interface_dipole_eV": 1.43, "alignment": "a broken gap (type III), with the lower conduction edge in HgCdTe₂ and the higher valence edge in SrTiN₂"}, "standard_errors": {"work_of_separation_J_per_m2": 0.06, "valence_offset_eV": 0.24, "conduction_offset_eV": 0.24, "interface_dipole_eV": 0.21, "shortest_distance_across_A": 0.59}, "definitions": {"valence_offset_eV": "The film's valence edge less the substrate's.", "conduction_offset_eV": "The film's conduction edge less the substrate's.", "work_of_separation_J_per_m2": "The energy to part the interface into two relaxed slabs, with the film still strained.", "shortest_distance_across_A": "The shortest distance between an atom of the substrate and one of the film.", "interface_dipole_eV": "How far joining raises the film's levels against the substrate's, from where a common vacuum level puts them.", "standard_errors": "Rough allowances for tied endings, a field in a slab, charge in r²SCAN's bands or a semimetal's gap on the k-mesh. They aren't statistical, and leave out the method's own error."}, "search": ["the learned potential PET-MAD, with D3's dispersion, relaxed 32 placings of 2 pairs of endings, and has a work of separation of 0.55 J/m² for this one", "SrTiN₂ ends, before relaxing and in one cell of its face, in SrN, Ti at 1.9 Å, N₂ at 2.6 Å", "HgCdTe₂ ends, before relaxing and in one cell of its face, in CdTe, HgTe at 2.3 Å", "HgCdTe₂'s indices are on its ordered cell's axes, and its (100) is the (110) face of its parent zincblende"], "other_endings": ["in the same DFT with HgCdTe₂ ending in HgTe, CdTe at 2.3 Å, which ranks 0.12 J/m² behind: valence offset −0.73 eV, conduction offset −2.21 eV, dipole +1.28 eV and work of separation 0.32 J/m², with a bare ionisation energy of 5.21 eV for HgCdTe₂ and Te–Sr nearest across (its joined cell's furthest atom, of Hg, moved 0.81 Å; less sure, for charge in r²SCAN's own bands)", "another pair of endings ties with the first, in this ranking or in the potential's alone, so its values could have come first"], "bonding": "shortest distance across 2.21 Å (Cd–N, the film's atom first); contacts within 1.17 times their covalent radii and 0.7 Å of both atoms' shortest: Cd–N 1.1 per nm² at 2.21 Å, Te–Sr 4.4 per nm² at 3.31–3.61 Å", "structure": {"cell_A": [[7.754, 0.0, 0.0], [0.0, 11.631, 0.0], [0.0, 0.0, 60.48]], "symbols": "Sr N Ti N N Ti N Sr Sr N Ti N N Ti N Sr Sr N Ti N N Ti N Sr Sr N Ti N N Ti N Sr Sr N Ti N N Ti N Sr Sr N Ti N N Ti N Sr Sr N Ti N N Ti N Sr Sr N Ti N N Ti N Sr Sr N Ti N N Ti N Sr Sr N Ti N N Ti N Sr Sr N Ti N N Ti N Sr Sr N Ti N N Ti N Sr Sr N Ti N N Ti N Sr Sr N Ti N N Ti N Sr Sr N Ti N N Ti N Sr Sr N Ti N N Ti N Sr Sr N Ti N N Ti N Sr Sr N Ti N N Ti N Sr Hg Te Cd Te Hg Te Cd Te Hg Te Cd Te Hg Te Cd Te Hg Te Cd Te Hg Te Cd Te Hg Te Cd Te Hg Te Cd Te Hg Te Cd Te Hg Te Cd Te Hg Te Cd Te Hg Te Cd Te Hg Te Cd Te Hg Te Cd Te Hg Te Cd Te", "substrate_atoms": 144, "positions_from_the_learned_potential_A": [[0.01, 1.94, 7.89], [1.94, 0.0, 8.04], [1.94, 0.0, 9.86], [7.75, 0.0, 10.52], [1.93, 1.94, 10.52], [7.75, 1.94, 11.18], [0.0, 1.94, 13.0], [1.94, 0.0, 13.11], [0.0, 1.94, 15.6], [1.94, 0.0, 15.71], [1.94, 0.0, 17.54], [0.0, 0.0, 18.2], [1.94, 1.94, 18.2], [0.0, 1.94, 18.87], [0.0, 1.94, 20.7], [1.94, 0.0, 20.8], [0.0, 1.94, 23.29], [1.94, 0.0, 23.4], [1.94, 0.01, 25.22], [0.0, 0.0, 25.87], [1.94, 1.96, 25.83], [0.0, 1.94, 26.51], [0.05, 1.96, 28.29], [1.9, 11.62, 28.68], [0.01, 5.82, 7.89], [1.94, 3.88, 8.04], [1.94, 3.88, 9.86], [7.75, 3.88, 10.52], [1.93, 5.82, 10.52], [7.75, 5.82, 11.18], [0.0, 5.82, 13.0], [1.94, 3.88, 13.11], [0.0, 5.82, 15.6], [1.94, 3.88, 15.71], [1.94, 3.88, 17.54], [0.0, 3.88, 18.2], [1.94, 5.82, 18.2], [0.0, 5.82, 18.87], [0.0, 5.82, 20.7], [1.94, 3.88, 20.8], [0.0, 5.82, 23.29], [1.94, 3.88, 23.4], [1.94, 3.89, 25.23], [7.75, 3.9, 25.84], [1.97, 5.82, 25.98], [7.74, 5.83, 26.55], [7.68, 5.89, 28.32], [1.92, 3.81, 28.51], [0.01, 9.7, 7.89], [1.94, 7.75, 8.04], [1.94, 7.76, 9.86], [7.75, 7.76, 10.52], [1.93, 9.7, 10.52], [7.75, 9.69, 11.18], [0.0, 9.69, 13.0], [1.94, 7.75, 13.11], [0.0, 9.69, 15.6], [1.94, 7.75, 15.71], [1.94, 7.75, 17.54], [0.0, 7.75, 18.2], [1.94, 9.69, 18.2], [0.0, 9.69, 18.87], [0.0, 9.69, 20.7], [1.94, 7.75, 20.8], [0.0, 9.69, 23.29], [1.94, 7.75, 23.4], [1.94, 7.74, 25.24], [7.75, 7.75, 25.82], [1.93, 9.68, 25.82], [0.0, 9.7, 26.52], [0.01, 9.67, 28.32], [1.89, 7.83, 28.62], [3.88, 1.94, 7.89], [5.82, 0.0, 8.04], [5.82, 0.0, 9.86], [3.87, 0.0, 10.52], [5.81, 1.94, 10.52], [3.88, 1.94, 11.18], [3.88, 1.94, 13.0], [5.82, 0.0, 13.11], [3.88, 1.94, 15.6], [5.82, 0.0, 15.71], [5.82, 0.0, 17.54], [3.88, 0.0, 18.2], [5.82, 1.94, 18.2], [3.88, 1.94, 18.87], [3.88, 1.94, 20.7], [5.82, 0.0, 20.8], [3.88, 1.94, 23.29], [5.82, 0.0, 23.4], [5.81, 0.0, 25.22], [3.87, 0.02, 25.81], [5.81, 1.94, 25.86], [3.88, 1.94, 26.54], [3.86, 1.91, 28.33], [5.76, 11.63, 28.56], [3.88, 5.82, 7.89], [5.82, 3.88, 8.04], [5.82, 3.88, 9.86], [3.87, 3.88, 10.52], [5.81, 5.82, 10.52], [3.88, 5.82, 11.18], [3.88, 5.82, 13.0], [5.82, 3.88, 13.11], [3.88, 5.82, 15.6], [5.82, 3.88, 15.71], [5.82, 3.88, 17.54], [3.88, 3.88, 18.2], [5.82, 5.82, 18.2], [3.88, 5.82, 18.87], [3.88, 5.82, 20.7], [5.82, 3.88, 20.8], [3.88, 5.82, 23.29], [5.82, 3.88, 23.4], [5.81, 3.89, 25.24], [3.87, 3.9, 25.92], [5.78, 5.82, 25.88], [3.9, 5.8, 26.66], [3.94, 5.76, 28.55], [5.97, 3.77, 28.78], [3.88, 9.7, 7.89], [5.82, 7.75, 8.04], [5.82, 7.76, 9.86], [3.87, 7.76, 10.52], [5.81, 9.7, 10.52], [3.88, 9.69, 11.18], [3.88, 9.69, 13.0], [5.82, 7.75, 13.11], [3.88, 9.69, 15.6], [5.82, 7.75, 15.71], [5.82, 7.75, 17.54], [3.88, 7.75, 18.2], [5.82, 9.69, 18.2], [3.88, 9.69, 18.87], [3.88, 9.69, 20.7], [5.82, 7.75, 20.8], [3.88, 9.69, 23.29], [5.82, 7.75, 23.4], [5.81, 7.75, 25.23], [3.88, 7.72, 25.96], [5.81, 9.69, 25.86], [3.86, 9.71, 26.51], [3.84, 9.8, 28.28], [5.83, 7.81, 28.6], [7.61, 5.93, 51.8], [5.23, 4.68, 52.59], [4.12, 5.53, 50.14], [1.49, 4.52, 50.04], [0.2, 5.6, 47.75], [5.32, 4.57, 47.75], [4.06, 5.58, 45.43], [1.45, 4.54, 45.43], [0.2, 5.6, 43.12], [5.32, 4.57, 43.11], [4.06, 5.58, 40.8], [1.45, 4.54, 40.8], [0.2, 5.6, 38.49], [5.32, 4.57, 38.48], [4.06, 5.58, 36.16], [1.45, 4.54, 36.17], [7.63, 5.43, 34.07], [5.01, 4.69, 33.5], [3.74, 5.76, 30.86], [1.2, 4.66, 31.55], [2.44, 9.8, 51.8], [0.06, 8.56, 52.59], [6.7, 9.41, 50.14], [4.07, 8.39, 50.04], [2.79, 9.48, 47.75], [0.15, 8.45, 47.75], [6.65, 9.45, 45.43], [4.04, 8.42, 45.43], [2.79, 9.48, 43.12], [0.15, 8.45, 43.11], [6.65, 9.45, 40.8], [4.04, 8.42, 40.8], [2.79, 9.48, 38.49], [0.15, 8.45, 38.48], [6.65, 9.45, 36.16], [4.04, 8.42, 36.17], [2.7, 9.24, 33.9], [0.06, 8.33, 33.85], [6.22, 9.86, 32.22], [3.86, 8.57, 31.41], [5.03, 2.05, 51.8], [2.65, 0.8, 52.59], [1.53, 1.65, 50.14], [6.66, 0.64, 50.04], [5.37, 1.73, 47.75], [2.73, 0.69, 47.75], [1.48, 1.7, 45.43], [6.62, 0.67, 45.43], [5.37, 1.73, 43.12], [2.73, 0.69, 43.11], [1.48, 1.7, 40.8], [6.62, 0.67, 40.8], [5.37, 1.73, 38.49], [2.73, 0.69, 38.48], [1.48, 1.7, 36.16], [6.62, 0.67, 36.17], [5.33, 1.95, 34.03], [2.84, 0.54, 33.95], [1.29, 2.04, 32.3], [6.59, 0.87, 31.6]], "relaxed_positions_A": [[0.01, 1.94, 7.89], [1.94, 0.0, 8.04], [1.94, 0.0, 9.86], [7.75, 0.0, 10.52], [1.93, 1.94, 10.52], [7.75, 1.94, 11.18], [0.0, 1.94, 13.0], [1.94, 0.0, 13.11], [0.0, 1.94, 15.6], [1.94, 0.0, 15.71], [1.94, 0.0, 17.54], [0.0, 0.0, 18.2], [1.94, 1.94, 18.2], [0.0, 1.94, 18.87], [0.0, 1.94, 20.7], [1.94, 0.0, 20.8], [0.0, 1.94, 23.29], [1.94, 0.0, 23.4], [1.94, 0.0, 25.22], [0.0, -0.01, 25.86], [1.95, 1.95, 25.85], [0.01, 1.93, 26.51], [0.04, 1.94, 28.31], [1.93, 11.62, 28.61], [0.01, 5.82, 7.89], [1.94, 3.88, 8.04], [1.94, 3.88, 9.86], [7.75, 3.88, 10.52], [1.93, 5.82, 10.52], [7.75, 5.82, 11.18], [0.0, 5.82, 13.0], [1.94, 3.88, 13.11], [0.0, 5.82, 15.6], [1.94, 3.88, 15.71], [1.94, 3.88, 17.54], [0.0, 3.88, 18.2], [1.94, 5.82, 18.2], [0.0, 5.82, 18.87], [0.0, 5.82, 20.7], [1.94, 3.88, 20.8], [0.0, 5.82, 23.29], [1.94, 3.88, 23.4], [1.94, 3.88, 25.22], [7.76, 3.88, 25.86], [1.97, 5.81, 25.97], [7.74, 5.82, 26.55], [7.71, 5.86, 28.33], [1.92, 3.8, 28.45], [0.01, 9.7, 7.89], [1.94, 7.75, 8.04], [1.94, 7.76, 9.86], [7.75, 7.76, 10.52], [1.93, 9.7, 10.52], [7.75, 9.69, 11.18], [0.0, 9.69, 13.0], [1.94, 7.75, 13.11], [0.0, 9.69, 15.6], [1.94, 7.75, 15.71], [1.94, 7.75, 17.54], [0.0, 7.75, 18.2], [1.94, 9.69, 18.2], [0.0, 9.69, 18.87], [0.0, 9.69, 20.7], [1.94, 7.75, 20.8], [0.0, 9.69, 23.29], [1.94, 7.75, 23.4], [1.94, 7.74, 25.23], [7.76, 7.75, 25.86], [1.94, 9.68, 25.86], [-0.0, 9.7, 26.53], [-0.0, 9.68, 28.35], [1.86, 7.83, 28.5], [3.88, 1.94, 7.89], [5.82, 0.0, 8.04], [5.82, 0.0, 9.86], [3.87, 0.0, 10.52], [5.81, 1.94, 10.52], [3.88, 1.94, 11.18], [3.88, 1.94, 13.0], [5.82, 0.0, 13.11], [3.88, 1.94, 15.6], [5.82, 0.0, 15.71], [5.82, 0.0, 17.54], [3.88, 0.0, 18.2], [5.82, 1.94, 18.2], [3.88, 1.94, 18.87], [3.88, 1.94, 20.7], [5.82, 0.0, 20.8], [3.88, 1.94, 23.29], [5.82, 0.0, 23.4], [5.81, 0.0, 25.21], [3.88, 0.0, 25.84], [5.82, 1.94, 25.87], [3.88, 1.94, 26.55], [3.86, 1.92, 28.35], [5.79, 11.64, 28.51], [3.88, 5.82, 7.89], [5.82, 3.88, 8.04], [5.82, 3.88, 9.86], [3.87, 3.88, 10.52], [5.81, 5.82, 10.52], [3.88, 5.82, 11.18], [3.88, 5.82, 13.0], [5.82, 3.88, 13.11], [3.88, 5.82, 15.6], [5.82, 3.88, 15.71], [5.82, 3.88, 17.54], [3.88, 3.88, 18.2], [5.82, 5.82, 18.2], [3.88, 5.82, 18.87], [3.88, 5.82, 20.7], [5.82, 3.88, 20.8], [3.88, 5.82, 23.29], [5.82, 3.88, 23.4], [5.82, 3.88, 25.23], [3.88, 3.9, 25.93], [5.79, 5.82, 25.91], [3.9, 5.8, 26.63], [3.93, 5.78, 28.55], [5.94, 3.78, 28.64], [3.88, 9.7, 7.89], [5.82, 7.75, 8.04], [5.82, 7.76, 9.86], [3.87, 7.76, 10.52], [5.81, 9.7, 10.52], [3.88, 9.69, 11.18], [3.88, 9.69, 13.0], [5.82, 7.75, 13.11], [3.88, 9.69, 15.6], [5.82, 7.75, 15.71], [5.82, 7.75, 17.54], [3.88, 7.75, 18.2], [5.82, 9.69, 18.2], [3.88, 9.69, 18.87], [3.88, 9.69, 20.7], [5.82, 7.75, 20.8], [3.88, 9.69, 23.29], [5.82, 7.75, 23.4], [5.81, 7.75, 25.22], [3.88, 7.72, 25.94], [5.82, 9.68, 25.86], [3.87, 9.7, 26.52], [3.88, 9.74, 28.3], [5.86, 7.8, 28.51], [7.56, 5.94, 51.82], [5.18, 4.69, 52.62], [4.06, 5.54, 50.16], [1.43, 4.53, 50.07], [0.15, 5.62, 47.78], [5.26, 4.58, 47.77], [4.01, 5.59, 45.45], [1.4, 4.56, 45.46], [0.15, 5.62, 43.14], [5.26, 4.58, 43.14], [4.01, 5.59, 40.82], [1.4, 4.56, 40.82], [0.15, 5.62, 38.51], [5.26, 4.58, 38.5], [4.01, 5.59, 36.19], [1.4, 4.56, 36.19], [7.62, 5.42, 34.01], [4.97, 4.73, 33.58], [3.69, 5.86, 30.74], [1.19, 4.67, 31.56], [2.39, 9.82, 51.82], [0.01, 8.57, 52.62], [6.65, 9.42, 50.16], [4.02, 8.41, 50.07], [2.73, 9.49, 47.78], [0.09, 8.46, 47.77], [6.59, 9.47, 45.45], [3.98, 8.43, 45.46], [2.73, 9.49, 43.14], [0.09, 8.46, 43.14], [6.59, 9.47, 40.82], [3.98, 8.43, 40.82], [2.73, 9.49, 38.51], [0.09, 8.46, 38.5], [6.59, 9.47, 36.19], [3.98, 8.43, 36.19], [2.73, 9.15, 33.83], [0.03, 8.34, 33.89], [6.24, 9.86, 32.16], [3.8, 8.73, 31.33], [4.97, 2.06, 51.82], [2.59, 0.82, 52.62], [1.48, 1.67, 50.16], [6.6, 0.65, 50.07], [5.32, 1.74, 47.78], [2.68, 0.71, 47.77], [1.42, 1.71, 45.45], [6.57, 0.68, 45.46], [5.32, 1.74, 43.14], [2.68, 0.71, 43.14], [1.42, 1.71, 40.82], [6.57, 0.68, 40.82], [5.32, 1.74, 38.51], [2.68, 0.71, 38.5], [1.42, 1.71, 36.19], [6.57, 0.68, 36.19], [5.26, 1.96, 33.98], [2.79, 0.53, 34.01], [1.26, 2.05, 32.33], [6.55, 0.91, 31.63]], "largest_force_eV_per_A": 0.057}, "notes_on_the_results": {"warnings": ["In r²SCAN's narrower gaps the two crystals' bands overlap, so charge that passes between them may make the offsets too small."]}, "run_times": ["structure search with the learned potential PET-MAD and D3 (204 atoms): 282 s on 16 vCPUs (AMD EPYC).", "r²SCAN+rVV10 potentials and edges of a bulk crystal in our DFT code, 2 runs (4 to 8 atoms): 4 to 14 s each on 16 vCPUs (AMD EPYC).", "HSE06 band edges of a bulk crystal in our DFT code, 2 runs (4 to 8 atoms): 4 to 8 s each on 16 vCPUs (AMD EPYC).", "r²SCAN+rVV10 relaxation of a slab in our DFT code, 5 runs (60 to 204 atoms): 60 to 1,818 s each on 16 vCPUs (Intel Xeon).", "r²SCAN+rVV10 single point of a slab in our DFT code, 5 runs (60 to 204 atoms): 85 to 1,151 s each on 16 vCPUs (Intel Xeon)."]}